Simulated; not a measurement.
{"formula": "CeScS3", "space_group": "Cmcm", "property": "orbital make-up of the electronic states", "method": {"name": "r²SCAN, with Löwdin's projections of the states", "program": "our DFT code", "known_error": "In our tests on 61 crystals, our DFT code and VASP agreed within 0.05 eV on a centre and 1 point on a share nine times in ten, but another choice of orbitals often changes a share by 10 to 60% of itself, and typically moves a centre by 0.1 eV, or by 0.3 for an early metal's d and 0.7 for a metal's p."}, "notes": ["Our DFT code projects the states on free atoms' orbitals, made orthogonal by Löwdin's method, and our own script averages over energy, so counts and shares are approximate.", "A shell's centre is the mean energy of the middle 80% of its filled states, over all its element's atoms, and its marks are the means around their 10% and 90% points. Its count includes its share of the bonds, so a formally empty shell has one too.", "Energies are from the Fermi level, and states are counted down to −12 eV, or −17 for Ce 5d, Sc 3d and S 3p. A shell may have gaps between its marks, so its centre is a mean and needn't be a level. Weight in a distant band can pull a mark far out, and the centre too.", "Densities of states are of both spins, and are converged to about 5%, except beside narrow peaks and in dips. Those at the Fermi level are averaged over about 0.1 eV, so beside a steep edge they take in its tail.", "Most metals' empty p shells aren't projected on, so their neighbours' counts and shares take in part of that weight.", "The d shells of Ce and Sc are wide enough to take in part of the neighbours' states, so their weight in the filled states and at the Fermi level can be too high.", "These states are calculated without spin–orbit coupling, which would split Ce 4f.", "The remaining notes are on the crystal's structure and ground state.", "r²SCAN leaves the 4f electron of trivalent Ce at the Fermi level, which can make an insulator a metal. A partly filled 4f shell has several states in r²SCAN, and a calculation can end in one that is up to 0.1 eV per atom above the lowest.", "r²SCAN can give a metal moments that are too large, or that the real one lacks, and can choose the wrong order."], "caution": "Some of these results are doubtful; see the notes after them.", "structure": {"cell": {"a": 3.828, "b": 12.257, "c": 9.312}, "sites": [["Ce", "4c", 0, 0.2541, 0.25], ["Sc", "4a", 0, 0, 0], ["S", "4c", 0, 0.9225, 0.25], ["S", "8f", 0, 0.3616, 0.5589]], "relaxed_in": "r²SCAN", "starting_structure": "a guess, made by putting other elements into another crystal's structure, and relaxing or resizing it with learned potentials"}, "values": {"filled_shells": {"Ce 5d": {"electrons_per_atom": 1.8, "centre_eV": null, "lower_mark_eV": null, "upper_mark_eV": -2.2}, "Ce 4f": {"electrons_per_atom": 1.2, "centre_eV": -0.39, "lower_mark_eV": -2.6, "upper_mark_eV": -0.1}, "Sc 3d": {"electrons_per_atom": 1.6, "centre_eV": null, "lower_mark_eV": null, "upper_mark_eV": -2.2}, "S 3p": {"electrons_per_atom": 4.7, "centre_eV": -3.23, "lower_mark_eV": -4.7, "upper_mark_eV": -1.9}}, "states_at_the_fermi_level_per_eV_per_atom": 0.093, "mean_states_per_eV_per_atom_in_ranges_from_the_fermi_level": {"−1.5 to 0 eV": 0.19, "−0.3 to 0 eV": 0.67, "0 to 0.3 eV": 0.037, "0 to 1.5 eV": 0.65}, "shares_at_the_fermi_level_percent": {"Ce 4f": 92, "Sc 3d": 3, "Ce 5d": 2, "S 3p": 2}, "states_at_the_fermi_level_per_eV_per_atom_of_its_element": {"Ce 5d": 0.011, "Ce 4f": 0.43, "Sc 3d": 0.014, "S 3p": 0.003}}, "ground_state": {"method": "r²SCAN", "program": "our DFT code", "energy_above_hull_meV_per_atom": 0, "magnetic_order": "ferromagnetic", "kind_of_order_is_decided_in_this_method": false}, "notes_on_the_results": {"notes": ["Part of Ce 5d lies far down, among the s bands, which pull its lower mark down to −12.8 eV, and can pull its centre too, which comes out at −4.53 eV, so neither is given as a value.", "Part of Sc 3d lies far down, among the s bands, which pull its lower mark down to −9.8 eV, and can pull its centre too, which comes out at −3.77 eV, so neither is given as a value.", "Averaged over about 0.1 eV, the curve that gives the ranges' means has 0.333 at its own Fermi level, so the figures at the Fermi level depend much on how the states are smeared and sampled.", "Within 1.5 eV of the Fermi level the density of states, per eV and atom and averaged over about 0.1 eV, is highest (2.32) at +0.95 eV. It stays above half of that from +0.83 to +1.08 eV. Unaveraged, it is under 0.002, as in a gap or a very light band, from about −0.85 to −0.20 eV.", "The remaining notes are on the crystal's structure and ground state.", "The magnetic order is undecided, since the lowest states are too close to rank with confidence.", "The ground state's bands, in r²SCAN, touch or overlap only slightly, and that functional can close a real gap."]}, "run_times": {"this_property": ["Our DFT code, r²SCAN single point with density of states, with its SCF unconverged (40 atoms, 80 k-points, 336-point k-mesh for the density of states, spin-polarised): 26 min on 16 vCPUs (Intel Xeon).", "Our DFT code, r²SCAN single point with density of states (40 atoms, 80 k-points, 336-point k-mesh for the density of states, spin-polarised): 15 min on 32 vCPUs (AMD EPYC).", "Together these used 15 vCPU-hours."]}}